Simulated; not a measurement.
{"material": "amorphous Sr₅₂Si₃₆Ta₁₂ oxynitride with 15% N", "family": "silicate, aluminate and oxynitride glasses", "design": {"Al": 0, "Mg": 0, "Sr": 52, "La": 0, "Y": 0, "Sc": 0, "Ta": 12, "Ti": 0, "nitrogen": 15}, "nominal_atomic_percent": {"Sr": 21.38, "Si": 14.8, "Ta": 4.93, "O": 50.06, "N": 8.83}, "method": "One small cell of this glass, which a learned potential quenched from the melt. r²SCAN in the DFT code relaxed the atoms without spin, in a cell whose volume the potential had set, and HSE06 was run on the result. A gap lies between a cell's highest filled and lowest empty levels at Γ, so tail and defect states count. The formation energy is from the elements' crystals and O₂ and N₂ molecules, with no correction. The quench is many orders of magnitude faster than any real melt's, and the glass has no hydrogen or pores, so a deposited film may be denser or lighter. This composition may crystallise, unmix or lose nitrogen when it is really melted.", "check_against_measurements": "None of these values has been checked against measurements.", "atoms_in_the_cell": {"N": 7, "O": 41, "Si": 11, "Sr": 17, "Ta": 5}, "shows_crystalline_order": false, "formation_energy_ev_per_atom": -2.878, "r2scan_gap_ev": 3.331, "hse06_gap_ev": 4.218, "relaxation": {"converged": true, "steps": 11, "energy_change_ev": -0.241, "largest_force_left_ev_per_angstrom": 0.024}, "structure_from_the_learned_potential": {"cubic_cell_side_angstrom": 10.773, "positions_angstrom": {"N": [[1.543, 10.73, 9.899], [2.525, 1.677, 7.753], [9.828, 9.533, 0.525], [3.074, 8.053, 4.936], [3.666, 10.378, 6.213], [9.944, 1.688, 10.578], [6.572, 3.86, 7.809]], "O": [[5.332, 4.532, 0.32], [6.788, 7.688, 3.608], [4.839, 2.286, 6.548], [7.289, 2.565, 5.475], [2.067, 7.713, 8.142], [6.623, 0.164, 10.653], [7.865, 10.024, 3.812], [2.105, 2.54, 10.184], [5.493, 5.808, 4.912], [9.827, 5.251, 3.867], [2.714, 6.928, 10.695], [4.201, 1.001, 9.882], [5.136, 9.785, 3.965], [1.069, 3.335, 4.138], [2.229, 1.553, 1.983], [0.208, 6.808, 9.797], [1.6, 5.731, 4.734], [0.32, 0.495, 5.061], [10.539, 4.42, 6.25], [0.31, 8.008, 5.31], [1.924, 5.15, 8.733], [8.305, 4.674, 9.908], [5.104, 9.275, 9.194], [4.429, 9.831, 0.911], [4.49, 3.576, 2.704], [9.765, 8.98, 8.693], [5.39, 6.211, 8.721], [9.272, 6.854, 1.265], [8.167, 6.281, 7.272], [4.503, 6.712, 2.463], [2.952, 1.876, 4.987], [7.639, 7.5, 9.859], [6.637, 5.225, 2.622], [10.106, 0.682, 7.939], [2.649, 10.45, 3.571], [1.257, 7.534, 2.868], [6.723, 9.025, 6.003], [6.87, 2.768, 1.642], [7.06, 1.159, 7.685], [10.586, 1.502, 2.54], [0.54, 4.035, 1.174]], "Si": [[1.821, 6.653, 9.36], [3.517, 1.249, 6.449], [2.621, 1.171, 9.36], [3.585, 9.632, 4.691], [6.612, 9.159, 4.413], [6.465, 2.441, 6.875], [0.29, 4.649, 4.732], [5.722, 6.412, 3.441], [5.775, 3.995, 1.789], [5.1, 10.43, 10.331], [1.608, 7.436, 4.465]], "Sr": [[4.553, 1.04, 2.461], [10.536, 6.719, 7.261], [8.37, 0.533, 1.774], [7.329, 9.5, 8.27], [4.377, 7.947, 7.153], [3.725, 4.166, 4.948], [2.417, 5.514, 1.897], [2.114, 9.198, 1.276], [4.038, 4.015, 9.073], [9.543, 7.958, 3.308], [1.228, 9.843, 6.965], [7.368, 2.359, 9.867], [8.762, 0.662, 5.769], [7.795, 4.881, 5.318], [5.22, 7.309, 0.151], [8.966, 4.54, 1.575], [0.407, 3.104, 8.219]], "Ta": [[9.439, 7.825, 10.461], [10.416, 10.708, 9.723], [1.369, 1.375, 3.827], [7.161, 5.49, 8.635], [0.733, 2.255, 0.874]]}}, "structure_relaxed_by_dft": {"cubic_cell_side_angstrom": 10.773, "positions_angstrom": {"N": [[1.552, 10.695, 9.865], [2.562, 1.691, 7.796], [9.822, 9.508, 0.505], [3.023, 8.112, 5.025], [3.722, 10.41, 6.244], [9.93, 1.638, 10.574], [6.654, 3.847, 7.775]], "O": [[5.139, 4.571, 0.427], [6.781, 7.665, 3.627], [4.847, 2.327, 6.539], [7.288, 2.52, 5.429], [2.035, 7.742, 8.159], [6.642, 0.163, 10.619], [7.83, 10.034, 3.703], [2.105, 2.515, 10.226], [5.485, 5.793, 4.951], [9.825, 5.258, 3.848], [2.74, 6.973, 10.698], [4.213, 0.985, 9.906], [5.132, 9.755, 3.983], [1.046, 3.352, 4.076], [2.2, 1.499, 1.979], [0.224, 6.794, 9.837], [1.616, 5.745, 4.678], [0.306, 0.453, 4.996], [10.589, 4.43, 6.224], [0.278, 7.974, 5.29], [1.964, 5.182, 8.745], [8.194, 4.717, 9.97], [5.117, 9.254, 9.214], [4.459, 9.833, 0.929], [4.486, 3.55, 2.796], [9.822, 8.962, 8.673], [5.388, 6.193, 8.748], [9.198, 6.849, 1.272], [8.179, 6.279, 7.244], [4.456, 6.707, 2.531], [2.862, 1.917, 5.076], [7.673, 7.505, 9.79], [6.607, 5.216, 2.637], [10.147, 0.704, 7.923], [2.655, 10.492, 3.639], [1.262, 7.579, 2.86], [6.851, 9.081, 5.962], [6.805, 2.783, 1.591], [7.053, 1.138, 7.645], [10.563, 1.521, 2.548], [0.494, 3.998, 1.154]], "Si": [[1.837, 6.685, 9.376], [3.533, 1.275, 6.476], [2.64, 1.169, 9.393], [3.601, 9.654, 4.736], [6.628, 9.159, 4.38], [6.483, 2.422, 6.838], [0.299, 4.668, 4.696], [5.699, 6.398, 3.474], [5.717, 3.995, 1.825], [5.123, 10.411, 10.34], [1.605, 7.459, 4.455]], "Sr": [[4.588, 1.045, 2.454], [10.54, 6.727, 7.276], [8.393, 0.52, 1.688], [7.338, 9.502, 8.28], [4.358, 7.947, 7.233], [3.698, 4.201, 4.977], [2.427, 5.486, 1.841], [2.126, 9.222, 1.253], [4.068, 4.022, 9.1], [9.551, 7.967, 3.273], [1.263, 9.819, 6.93], [7.436, 2.36, 9.804], [8.73, 0.593, 5.747], [7.801, 4.855, 5.318], [5.262, 7.297, 0.203], [8.918, 4.563, 1.568], [0.458, 3.102, 8.19]], "Ta": [[9.438, 7.802, 10.468], [10.434, 10.672, 9.658], [1.379, 1.38, 3.839], [7.172, 5.517, 8.609], [0.69, 2.217, 0.885]]}}, "run_times": ["a learned potential's quench at 7 K/ps in LAMMPS, 4 melts to a run, 4 runs (398 to 404 atoms): 4,864 to 5,035 s each on 4 vCPUs (AMD EPYC).", "a learned potential's quench of 6 small cells in LAMMPS (80 atoms): 315 s on 4 vCPUs (AMD EPYC).", "r²SCAN relaxation, 6 runs (77 to 81 atoms): 35 to 94 s each on 16 vCPUs (AMD EPYC, Intel Xeon).", "r²SCAN single point, 6 runs (77 to 81 atoms): 10 to 16 s each on 16 vCPUs (AMD EPYC, Intel Xeon).", "HSE06 single point, 6 runs (77 to 81 atoms): 17 to 32 s each on 16 vCPUs (AMD EPYC, Intel Xeon)."]}